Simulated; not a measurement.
{"formula": "LuInBr6", "space_group": "C2", "property": "Bader charges", "method": {"name": "r²SCAN+rVV10, with Bader's analysis of the density", "program": "our DFT code", "known_error": "In our tests on over 100 crystals, our DFT code's and VASP's mean charges of an element differed by 0.01 e in the median, and by about 0.3 e at most, in perchlorates, where our DFT code's match a calculation with all the electrons."}, "notes": ["A Bader charge is not an oxidation state: in a salt it's usually smaller, and in an alloy it also counts how the atoms share the space.", "Our own script averages the atoms' charges, and gives any maximum of the density on a bond between two like atoms of a non-metal or metalloid to those atoms.", "The remaining notes are on the crystal's structure and ground state.", "The gap of a halide in r²SCAN+rVV10 is typically 25 to 35% too narrow, by our tests."], "values": {"mean_charges_e": {"Lu": 2.04, "In": 1.53, "Br": -0.6}, "mean_basin_volumes_Å3": {"Lu": 14.0, "In": 15.1, "Br": 37.3}}, "structure": {"cell": {"a": 6.811, "b": 11.787, "c": 6.723, "beta": 109.42}, "sites": [["Lu", "2a", 0, 0, 0], ["In", "2a", 0, 0.3327, 0], ["Br", "4c", 0.232, 0.1691, 0.2495], ["Br", "4c", 0.2423, 0.338, 0.7556], ["Br", "4c", 0.2505, 0.9917, 0.7543]], "relaxed_in": "r²SCAN+rVV10", "starting_structure": "a guess, made by putting other elements into another crystal's structure, and relaxing or resizing it with learned potentials"}, "ground_state": {"method": "r²SCAN+rVV10", "program": "our DFT code", "energy_above_hull_meV_per_atom": 11, "magnetic_order": "none"}, "run_times": {"this_property": ["Our DFT code, r²SCAN+rVV10 single point with Bader charges (8 atoms, 180 k-points): 30 s on 4 vCPUs (Intel Xeon)."]}}